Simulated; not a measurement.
{"formula": "ThPtAl4Ge2", "space_group": "R-3m", "property": "Bader charges", "method": {"name": "r²SCAN, with Bader's analysis of the density", "program": "our DFT code", "known_error": "In our tests on over 100 crystals, our DFT code's and VASP's mean charges of an element differed by 0.01 e in the median, and by about 0.3 e at most, in perchlorates, where our DFT code's match a calculation with all the electrons."}, "notes": ["Sites are numbered by element in the order of the structure's list, and are given only where an element's atoms differ by 0.05 e or more.", "A Bader charge is not an oxidation state: in a salt it's usually smaller, and in an alloy it also counts how the atoms share the space.", "Our own script averages the atoms' charges, and gives any maximum of the density on a bond between two like atoms of a non-metal or metalloid to those atoms.", "Electrons between the atoms, as in an electride, count as an atom's unless the density has a maximum there.", "The values leave out spin–orbit coupling."], "structure": {"cell": {"a": 4.202, "c": 31.554}, "sites": [["Th", "3a", 0, 0, 0], ["Pt", "3b", 0, 0, 0.5], ["Al", "6c", 0, 0, 0.1889], ["Al", "6c", 0, 0, 0.4208], ["Ge", "6c", 0, 0, 0.2752]], "relaxed_in": "r²SCAN", "starting_structure": "a guess, made by putting other elements into another crystal's structure, and relaxing or resizing it with learned potentials"}, "values": {"mean_charges_e": {"Th": 1.69, "Pt": -4.58, "Al": 1.88, "Ge": -2.31}, "charges_of_unlike_sites_e": {"Al1": 1.97, "Al2": 1.79}, "mean_basin_volumes_Å3": {"Th": 24.4, "Pt": 40.2, "Al": 7.8, "Ge": 32.4}}, "ground_state": {"method": "r²SCAN", "program": "our DFT code", "energy_above_hull_meV_per_atom": 0, "magnetic_order": "none"}, "run_times": {"this_property": ["Our DFT code, r²SCAN single point with Bader charges (8 atoms, 675 k-points): 25 s on 4 vCPUs (Intel Xeon)."]}}